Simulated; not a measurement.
{"property": "local vibrational modes of a defect", "host": "3C-SiC", "formula": "SiC", "defect": "B on a site of Si paired with O on a site of C", "symbol": "B_Si–O_C", "charge": "+1", "space_group_of_the_host": "F-43m", "series": ["Local modes of B on a site of Si paired with another defect, in 3C-SiC", "Local modes of B_Si–O_C in 3C-SiC, by charge", "Local modes of B_Si–O_C(+1) across hosts"], "method": "Every value is calculated by DFT, and not measured, in the plane-wave PAW program VASP 6.6.1, and is in the meta-GGA r²SCAN unless it's under another method's name. The cell has 90 sites, on the lattice of r²SCAN in our DFT code, with one mean-value k-point, a cutoff of 500 eV and the PAW files B_GW, C_GW_new, O_GW_new and Si. Its charge has a uniform background, and its forces no correction for that. Each run began with a rough one in PBEsol, from neutral atoms, whose mismatch in charge can set off a BRMIX warning there. The form and spin that it starts from were the lowest at this charge in HSE06, in a search of many sites, shapes and spins in our DFT code, on an earlier build, in which this charge is stable for some Fermi levels. That leaves out states whose carrier spreads into the host's bands. Such a search misses a lower form in about 4% of cases. r²SCAN relaxed that start, and moved each light atom (B#2 and O#1) by ±0.02 Å along three axes. The other force constants began as the perfect supercell's in r²SCAN, with guessed springs for new bonds. Those that a local mode needs were then calculated, by further moves along it, until at least 95% of it lay along calculated moves. That analysis is by our own code. To compare methods, the screened hybrid HSE06 and the GGAs PBEsol and RPBE were each set to relax the defect in that cell, and to move it there along the highest of those modes, up to three (only the highest of a degenerate set), allowing for a small change in their shape. All keep that one lattice. Each method's own would change its values. There is no dispersion term, spin–orbit coupling, temperature or zero-point expansion of the lattice.", "lab_check": "For modes of heavier atoms, r²SCAN passed a check against 45 measured lines in semiconductors, with none in an oxide. It found no mode for one. Its harmonic values of the rest were 2.0% off on average and 9% at worst, and its changes between defects in one host were 8% off, with the right sign in 269 of the 270 that were over 3%. HSE06 was about 2% off, and PBEsol and RPBE 3 to 4% too low. Over both H and heavier atoms, 45 isotope shifts were 4.6% off. Most of the measured lines were read in abstracts, reviews and tables, and no mode in a gap of the host's bands was among them.", "known_error": "In 95 defects in oxides, nitrides and other crystals with wide gaps, a cell of about twice this size changed local modes by 0.5% on average and 2.6% at most, but for one that relaxed otherwise. A 2×2×2 k-mesh changed those of about 120 defects by 0.2% on average and 3% at most. Harder PAW files at 950 eV changed 115 defects' modes by 0.5% on average and 7% at most. Moving every atom changed three defects' by at most 0.2%. A mode near a band's edge can count as local in one cell and not in another, and one can be missed if it's weakly localised, above all in a gap, or if it lies mostly on a displaced neighbour. Under 1,000 cm⁻¹ HSE06's values, which come from its forces, are now and then rough. ", "definitions": "A local mode here lies outside the perfect crystal's phonon bands (over 1% above their top, or in a gap and 2.5% clear of them), and has at least 30% of its kinetic energy on the light atoms and their neighbours. The defect's other atoms may have modes of their own, which are given apart, and only where they were calculated and lie over 2% above the bands. The point group is that of the atoms within about 3 Å of the defect, to 0.05 Å. Modes that it makes degenerate are given as one, at their mean, since the cell's shape and its k-points can split them, and can lower the point group too. Wavenumbers are harmonic unless they're called anharmonic, and are for each element's commonest isotope. Whether a mode shows in infrared absorption or Raman scattering isn't calculated. A light atom's force constants and own wavenumbers are with every other atom held, along its three principal axes, and aren't lines of a spectrum. Its quartiles are those of the wavenumbers among which its kinetic energy along that axis is shared once all atoms move. Inside the host's bands these are rough, since they rest mostly on the perfect crystal's force constants, and are no sharp lines. A small v is a vacancy.", "structure_in_r²SCAN": {"shape": "One O lies on a 4-fold site of C, with 3 Si at 1.85 Å. One B lies 0.47 Å from a 4-fold site of Si, with 3 C at 1.64 Å. Those two atoms are 2.64 Å apart.", "point_group": "C3v", "atoms_Å": {"O#1": "0.000 0.000 0.000", "B#2": "1.524 1.524 -1.531", "C#3": "2.279 2.276 -0.288", "C#4": "0.283 2.279 -2.287", "C#5": "2.281 0.283 -2.286", "Si#6": "-0.967 1.249 0.965", "Si#7": "-0.965 -0.964 -1.253", "Si#8": "1.252 -0.967 0.967"}, "largest_force_left_eV/Å": 0.007}, "electrons_in_r²SCAN": {"net_spin_μB": 0, "least_gap_within_one_spin_at_the_k_point_eV": 2.59, "energies_of_other_net_spins_above_it_unrelaxed_eV": {"2 μB": 2.56}}, "top_of_the_host's_phonon_bands_in_r²SCAN": "965 cm⁻¹, from the force constants of a perfect cell of 216 sites. Those lack the long-range field of the longest longitudinal optical waves, which may lie higher, or in a gap. Without that field a gap among the optical bands can also close, and a mode in it then isn't listed.", "local_modes": [{"r²SCAN_wavenumber_cm⁻¹": 700, "degeneracy": 2, "split_in_this_cell_into_cm⁻¹": [701, 700], "lies": "in the gap between the host's phonon bands, from 644 to 743 cm⁻¹", "motion": "It's mostly a motion of other atoms, with under a tenth of its kinetic energy on B#2 and O#1.", "shares_of_its_kinetic_energy": {"C#3": 0.2, "C#5": 0.2, "C#4": 0.2, "B#2": 0.05}, "isotopes_in_r²SCAN": [{"change": "¹⁰B in place of ¹¹B at B#2", "wavenumber_cm⁻¹": 702, "shift_cm⁻¹": 1.7}], "by_method_cm⁻¹": {"r²SCAN": 701, "HSE06": 706, "PBEsol": 692, "RPBE": 697}, "methods'_range_as_%_of_their_mean": 2.1}], "light_atoms_in_r²SCAN": [{"atom": "B#2", "neighbours_Å": {"C#3": 1.637, "C#4": 1.638, "C#5": 1.638}, "principal_axes": [{"axis": "0.16 0.62 0.77", "force_constant_eV/Å²": 23.0, "own_wavenumber_cm⁻¹": 753, "quartiles_cm⁻¹": [580, 780, 960]}, {"axis": "0.80 -0.54 0.26", "force_constant_eV/Å²": 22.9, "own_wavenumber_cm⁻¹": 752, "quartiles_cm⁻¹": [570, 770, 960]}, {"axis": "0.58 0.58 -0.58", "force_constant_eV/Å²": 15.5, "own_wavenumber_cm⁻¹": 620, "quartiles_cm⁻¹": [560, 610, 620]}]}, {"atom": "O#1", "neighbours_Å": {"Si#6": 1.851, "Si#7": 1.852, "Si#8": 1.853}, "principal_axes": [{"axis": "-0.06 0.74 0.67", "force_constant_eV/Å²": 14.2, "own_wavenumber_cm⁻¹": 492, "quartiles_cm⁻¹": [440, 500, 520]}, {"axis": "0.82 -0.34 0.46", "force_constant_eV/Å²": 14.1, "own_wavenumber_cm⁻¹": 489, "quartiles_cm⁻¹": [440, 490, 520]}, {"axis": "0.57 0.58 -0.59", "force_constant_eV/Å²": 10.1, "own_wavenumber_cm⁻¹": 415, "quartiles_cm⁻¹": [330, 410, 460]}]}], "bonds_by_method_Å": {"mean from B#2 to C#3, C#4 and C#5": {"r²SCAN": 1.638, "HSE06": 1.635, "PBEsol": 1.63, "RPBE": 1.632}, "mean from O#1 to Si#6, Si#7 and Si#8": {"r²SCAN": 1.852, "HSE06": 1.849, "PBEsol": 1.855, "RPBE": 1.86}}, "host_crystal": {"primitive_cell_Å": ["2.1783 -2.1783 0.0000", "-2.1783 0.0000 -2.1783", "2.1783 2.1783 0.0000"], "supercell_matrices": {"90 sites": [[1, 2, 4], [-1, 3, 1], [-4, -3, -2]]}}, "run_times": ["r²SCAN relaxation, force constants and local modes, in VASP, in the small cell (90 atoms): 2,514 s on 16 vCPUs (AMD EPYC).", "HSE06 relaxation and displacements, in VASP, in the small cell (90 atoms): 744 s on 16 vCPUs (AMD EPYC).", "PBEsol relaxation and displacements, in VASP, in the small cell (90 atoms): 138 s on 16 vCPUs (Intel Xeon).", "RPBE relaxation and displacements, in VASP, in the small cell (90 atoms): 116 s on 16 vCPUs (Intel Xeon).", "r²SCAN single point at another spin, in VASP, in the small cell (90 atoms): 152 s on 16 vCPUs (AMD EPYC)."]}